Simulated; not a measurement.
{"material": "P2₁/m ZrS₃(001) on Fm-3m SnTe(110)", "family": "junctions of semiconductors and insulators", "design": {"substrate": "SnTe", "film": "ZrS3", "fit": 1}, "method": "One abrupt interface between two stoichiometric slabs in vacuum, at 0 K, with the film strained to the substrate. Indices are on the axes of each space group's standard setting. Each crystal was relaxed beforehand in r²SCAN+rVV10 in VASP. The learned potential PET-MAD ranked its faces and endings, and with D3 chose the arrangement, and but for magnetic metals and some other magnets set the film's thinning and inner displacements and each slab's far face, which DFT holds as they are. r²SCAN+rVV10 in our DFT code (PAW, 480 eV, dipole correction) relaxed up to 6 Å on each side of the interface, and the same atoms of each slab alone, for up to three pairs of endings. The values are those of the pair with the highest work of separation less the cost of its two cuts, which is the potential's less what the bare slabs gain in DFT. Band edges are those of the unstrained bulk crystals in HSE06, plus any spin–orbit shift, lined up by the atoms' potentials in each slab's middle, and followed to the interface along any field there. The spin–orbit shifts of SnTe are HSE06's own, on that build. They're how far the whole zone's edges move, against the mean potential, when the coupling is turned on. The spin–orbit shifts of ZrS₃ are from r²SCAN in VASP.", "check_against_measurements": {"summary": "The valence offsets were compared with published measurements on 103 pairs, whatever face was measured, and the conduction offsets on 40, many of them derived from measured gaps. They were 0.91 and 0.93 eV off (root mean square). Half of the valence offsets were within 0.38 eV, but 19 missed by over 1 eV, and the worst by 3.9 eV. Sorted afterwards, those with a face that is said to be made neutral by a partly filled plane, or with a warning of a field, did no better than predicting no change, and those with a gap of over 6 eV were about 1.2 eV off. The work and the dipole are unchecked. About a fifth of the library was added after this comparison: most of its magnets, ordered alloys and semimetals, every crystal of over 24 atoms, and those with Pr, Nd or a noble gas.", "properties": {"valence offset": {"bar": "missed, with a mean error in a change of 0.92 eV, against a bar of 0.35 and 1.76 for predicting no change", "least_change_taken_as_resolved": "0.95 eV"}, "conduction offset": {"bar": "missed, with a mean error in a change of 0.70 eV, against a bar of 0.35 and 1.42 for predicting no change", "least_change_taken_as_resolved": "0.95 eV"}}}, "known_limit": "Our DFT code often warns that a k-mesh, which is shifted off Γ, lacks the crystal's symmetry. For 107 bulk crystals with that warning, the HSE06 gaps were within 0.1 eV of VASP's. Its effect on the slabs is untested.", "warnings": ["Nothing tests how far the two crystals would react in time, or whether this interface could be grown. Other faces, endings or oxygen contents can give very different values."], "caution": "Some of these results are doubtful; see the notes after them.", "substrate": {"formula": "SnTe", "space_group": "Fm-3m", "lattice_lengths_A": [6.337, 6.337, 6.337], "face": "(110)", "cells_in_the_ending": 1, "outer_planes_before_relaxing": "SnTe, SnTe at 2.2 Å", "on_the_relaxed_bare_face": "each element's outermost atom lies at a depth of 0.0 Å for Te and 0.2 Å for Sn", "hse06_gap_eV": null, "r2scan_rvv10_gap_without_spin_orbit_coupling_eV": 0.06, "spin_orbit_coupling_included": true, "bare_ionisation_energy_eV": null, "bare_electron_affinity_eV": null}, "film": {"formula": "ZrS3", "space_group": "P2_1/m", "lattice_lengths_A": [5.143, 3.637, 9.022], "face": "(001)", "cells_in_the_ending": 1, "outer_planes_before_relaxing": "S₂, Zr at 1.6 Å, S at 2.5 Å", "on_the_relaxed_bare_face": "each element's outermost atom lies at a depth of 0.0 Å for S and 1.6 Å for Zr", "note": "The lattice lengths are the unstrained crystal's, and the bare levels the strained film's.", "hse06_gap_eV": 1.96, "r2scan_rvv10_gap_without_spin_orbit_coupling_eV": 1.43, "spin_orbit_coupling_included": true, "bare_ionisation_energy_eV": 6.61, "bare_electron_affinity_eV": 4.66}, "fit": "3 cells of ZrS₃(001) on 2 of SnTe(110), with [1-10] along [001], in 56.8 Å² and 112 atoms; the film is strained by +0.6% and +0.6% in the plane and −0.2% along its normal", "values": {"valence_offset_eV": null, "conduction_offset_eV": null, "work_of_separation_J_per_m2": 0.29, "shortest_distance_across_A": 3.39, "interface_dipole_eV": 0.29, "alignment": null}, "standard_errors": {"valence_offset_eV": null, "conduction_offset_eV": null, "interface_dipole_eV": 0.2}, "definitions": {"valence_offset_eV": "The film's valence edge less the substrate's.", "conduction_offset_eV": "The film's conduction edge less the substrate's.", "work_of_separation_J_per_m2": "The energy to part the interface into two relaxed slabs, with the film still strained.", "shortest_distance_across_A": "The shortest distance between an atom of the substrate and one of the film.", "interface_dipole_eV": "How far joining raises the film's levels against the substrate's, from where a common vacuum level puts them.", "standard_errors": "Rough allowances for tied endings, a field in a slab, charge in r²SCAN's bands or a semimetal's gap on the k-mesh. They aren't statistical, and leave out the method's own error."}, "search": ["the learned potential PET-MAD, with D3's dispersion, relaxed 32 placings, and has a work of separation of 0.35 J/m² for this one", "SnTe ends, before relaxing and in one cell of its face, in SnTe, SnTe at 2.2 Å", "ZrS₃ ends, before relaxing and in one cell of its face, in S₂, Zr at 1.6 Å, S at 2.5 Å"], "other_endings": [], "bonding": "shortest distance across 3.39 Å (S–Sn, the film's atom first); contacts within 1.17 times their covalent radii and 0.7 Å of both atoms' shortest: none", "structure": {"cell_A": [[0.0, 6.337, 0.0], [-8.962, 0.0, 0.0], [0.0, 0.0, 60.48]], "symbols": "Sn Te Sn Te Sn Te Sn Te Sn Te Sn Te Sn Te Sn Te Sn Te Sn Te Sn Te Sn Te Sn Te Sn Te Sn Te Sn Te Sn Te Sn Te Sn Te Sn Te S S Zr S S Zr S S S S Zr S S Zr S S S S Zr S S Zr S S S S Zr S S Zr S S S S Zr S S Zr S S S S Zr S S Zr S S S S Zr S S Zr S S S S Zr S S Zr S S S S Zr S S Zr S S", "substrate_atoms": 40, "positions_from_the_learned_potential_A": [[-2.24, 3.33, 6.8], [-2.24, 6.26, 6.7], [-4.48, 6.33, 8.73], [-0.0, 3.12, 8.81], [-2.24, 3.17, 11.19], [-2.24, 0.0, 11.19], [-4.48, 6.34, 13.43], [-4.48, 3.17, 13.43], [-2.24, 3.17, 15.67], [-2.24, 0.0, 15.67], [-4.48, 0.0, 17.91], [-4.48, 3.17, 17.91], [-2.24, 3.17, 20.15], [-2.24, 6.34, 20.15], [-4.46, 0.07, 22.32], [-4.48, 3.12, 22.28], [-2.23, 3.18, 24.76], [-2.23, 6.3, 24.69], [-4.46, 0.18, 26.75], [-4.47, 3.11, 26.77], [-6.72, 3.33, 6.8], [-6.73, 6.26, 6.7], [-8.96, 6.33, 8.73], [-4.48, 3.12, 8.81], [-6.72, 3.17, 11.19], [-6.72, 0.0, 11.19], [0.0, 6.34, 13.43], [0.0, 3.17, 13.43], [-6.72, 3.17, 15.67], [-6.72, 0.0, 15.67], [0.0, 0.0, 17.91], [0.0, 3.17, 17.91], [-6.72, 3.17, 20.15], [-6.72, 6.34, 20.15], [-8.95, 0.05, 22.31], [-8.96, 3.13, 22.28], [-6.7, 3.18, 24.76], [-6.74, 6.29, 24.7], [-8.95, 0.19, 26.82], [-8.94, 3.12, 26.72], [-0.57, 2.06, 53.78], [-2.37, 5.86, 53.76], [-4.46, 6.07, 52.21], [-2.96, 1.84, 51.3], [-2.96, 5.02, 50.35], [-1.47, 0.79, 49.44], [-3.56, 1.0, 47.89], [-2.37, 2.68, 47.87], [-2.88, 5.14, 44.84], [-1.68, 0.49, 44.82], [-3.78, 0.69, 43.27], [-2.28, 2.8, 42.38], [-2.28, 5.97, 41.4], [-0.79, 1.75, 40.51], [-2.89, 1.95, 38.96], [-4.68, 5.75, 38.94], [-2.2, 6.1, 35.91], [-1.0, 1.44, 35.89], [-3.1, 1.65, 34.34], [-4.59, 5.88, 33.43], [-1.61, 0.59, 32.47], [-3.1, 4.82, 31.59], [-2.2, 2.93, 29.99], [-3.99, 0.38, 30.0], [-3.56, 4.18, 53.78], [-5.35, 1.64, 53.76], [-7.44, 1.84, 52.21], [-5.95, 3.96, 51.3], [-5.95, 0.79, 50.35], [-4.45, 2.9, 49.44], [-6.55, 3.11, 47.89], [-5.36, 4.79, 47.87], [-5.87, 0.92, 44.84], [-4.67, 2.6, 44.82], [-6.77, 2.8, 43.27], [-5.27, 4.92, 42.38], [-5.27, 1.75, 41.4], [-3.78, 3.86, 40.51], [-5.87, 4.07, 38.96], [-7.67, 1.52, 38.94], [-5.19, 1.87, 35.91], [-3.99, 3.56, 35.89], [-6.09, 3.76, 34.34], [-7.59, 1.65, 33.42], [-4.6, 2.71, 32.47], [-6.09, 0.6, 31.6], [-5.21, 5.04, 30.03], [-6.98, 2.5, 30.01], [-6.54, 6.29, 53.78], [-8.34, 3.75, 53.76], [-1.47, 3.96, 52.21], [-8.94, 6.07, 51.3], [-8.93, 2.9, 50.35], [-7.44, 5.01, 49.44], [-0.58, 5.22, 47.89], [-8.35, 0.57, 47.87], [-8.85, 3.03, 44.84], [-7.66, 4.71, 44.82], [-0.79, 4.92, 43.27], [-8.26, 0.69, 42.38], [-8.26, 3.86, 41.4], [-6.76, 5.97, 40.51], [-8.86, 6.18, 38.96], [-1.69, 3.64, 38.94], [-8.18, 3.99, 35.91], [-6.98, 5.67, 35.89], [-0.11, 5.87, 34.34], [-1.6, 3.76, 33.43], [-7.58, 4.82, 32.47], [-0.12, 2.71, 31.58], [-8.17, 0.8, 29.98], [-1.03, 4.63, 30.02]], "relaxed_positions_A": [[-2.24, 3.33, 6.8], [-2.24, 6.26, 6.7], [-4.48, 6.33, 8.73], [-0.0, 3.12, 8.81], [-2.24, 3.17, 11.19], [-2.24, 0.0, 11.19], [-4.48, 6.34, 13.43], [-4.48, 3.17, 13.43], [-2.24, 3.17, 15.67], [-2.24, 0.0, 15.67], [-4.48, 0.0, 17.91], [-4.48, 3.17, 17.91], [-2.24, 3.17, 20.15], [-2.24, 6.34, 20.15], [-4.48, 0.13, 22.28], [-4.48, 3.13, 22.33], [-2.24, 3.19, 24.77], [-2.24, 6.3, 24.66], [-4.48, 0.2, 26.68], [-4.47, 3.11, 26.82], [-6.72, 3.33, 6.8], [-6.73, 6.26, 6.7], [-8.96, 6.33, 8.73], [-4.48, 3.12, 8.81], [-6.72, 3.17, 11.19], [-6.72, 0.0, 11.19], [0.0, 6.34, 13.43], [0.0, 3.17, 13.43], [-6.72, 3.17, 15.67], [-6.72, 0.0, 15.67], [0.0, 0.0, 17.91], [0.0, 3.17, 17.91], [-6.72, 3.17, 20.15], [-6.72, 6.34, 20.15], [-8.96, 0.13, 22.28], [-8.96, 3.13, 22.34], [-6.7, 3.19, 24.77], [-6.73, 6.3, 24.67], [-8.96, 0.2, 26.71], [-8.95, 3.11, 26.78], [-0.56, 2.08, 53.8], [-2.36, 5.88, 53.79], [-4.45, 6.09, 52.23], [-2.96, 1.87, 51.32], [-2.96, 5.04, 50.37], [-1.46, 0.81, 49.47], [-3.56, 1.02, 47.91], [-2.37, 2.7, 47.89], [-2.88, 5.16, 44.87], [-1.68, 0.51, 44.85], [-3.78, 0.71, 43.29], [-2.28, 2.82, 42.4], [-2.28, 5.99, 41.43], [-0.79, 1.77, 40.54], [-2.88, 1.97, 38.98], [-4.68, 5.77, 38.96], [-2.2, 6.12, 35.94], [-1.0, 1.46, 35.91], [-3.1, 1.67, 34.36], [-4.59, 5.9, 33.47], [-1.61, 0.61, 32.5], [-3.1, 4.83, 31.61], [-2.19, 2.93, 30.04], [-3.99, 0.4, 30.03], [-3.55, 4.2, 53.8], [-5.35, 1.66, 53.79], [-7.44, 1.87, 52.23], [-5.94, 3.98, 51.32], [-5.94, 0.81, 50.37], [-4.45, 2.92, 49.47], [-6.55, 3.13, 47.91], [-5.35, 4.81, 47.89], [-5.86, 0.94, 44.87], [-4.67, 2.62, 44.85], [-6.76, 2.82, 43.29], [-5.27, 4.94, 42.4], [-5.27, 1.77, 41.43], [-3.77, 3.88, 40.54], [-5.87, 4.09, 38.98], [-7.66, 1.54, 38.96], [-5.19, 1.89, 35.94], [-3.99, 3.58, 35.91], [-6.09, 3.78, 34.36], [-7.58, 1.67, 33.47], [-4.59, 2.72, 32.5], [-6.08, 0.62, 31.62], [-5.2, 5.06, 30.06], [-6.98, 2.52, 30.05], [-6.54, 6.31, 53.8], [-8.34, 3.77, 53.79], [-1.47, 3.98, 52.23], [-8.93, 6.09, 51.32], [-8.93, 2.92, 50.37], [-7.44, 5.04, 49.47], [-0.57, 5.24, 47.91], [-8.34, 0.59, 47.89], [-8.85, 3.05, 44.87], [-7.65, 4.73, 44.85], [-0.79, 4.94, 43.29], [-8.25, 0.71, 42.4], [-8.26, 3.88, 41.43], [-6.76, 5.99, 40.54], [-8.86, 6.2, 38.98], [-1.69, 3.66, 38.96], [-8.17, 4.01, 35.94], [-6.98, 5.69, 35.91], [-0.11, 5.89, 34.36], [-1.6, 3.78, 33.47], [-7.58, 4.84, 32.5], [-0.11, 2.73, 31.61], [-8.17, 0.83, 30.03], [-1.01, 4.63, 30.05]], "largest_force_eV_per_A": 0.012}, "notes_on_the_results": {"warnings": ["Over the whole zone, and with spin–orbit coupling, HSE06 leaves SnTe next to no gap, so it has no band edges to line up."], "why_null": "Values of hse06_gap_eV, bare_ionisation_energy_eV, bare_electron_affinity_eV, valence_offset_eV, conduction_offset_eV and alignment that aren't known to be sound are left out."}, "run_times": ["structure search with the learned potential PET-MAD and D3 (112 atoms): 159 s on 16 vCPUs (AMD EPYC).", "r²SCAN+rVV10 potentials and edges of a bulk crystal in our DFT code, 2 runs (2 to 8 atoms): 4 to 8 s each on 16 vCPUs (AMD EPYC).", "HSE06 band edges of a bulk crystal in our DFT code, 2 runs (2 to 8 atoms): 4 to 9 s each on 16 vCPUs (AMD EPYC).", "r²SCAN+rVV10 relaxation of a slab in our DFT code, 3 runs (40 to 112 atoms): 36 to 318 s each on 16 vCPUs (AMD EPYC).", "r²SCAN+rVV10 single point of a slab in our DFT code, 3 runs (40 to 112 atoms): 42 to 242 s each on 16 vCPUs (AMD EPYC, Intel Xeon).", "HSE06 band edges of SnTe, at listed points and over the zone, in our DFT code (2 atoms): 7 s on 16 vCPUs (AMD EPYC).", "HSE06 band edges of SnTe over the zone, without and with spin–orbit coupling, each started from r²SCAN, in our DFT code (2 atoms): 16 s on 16 vCPUs (Intel Xeon).", "HSE06 band edges of ZrS₃, at listed points and over the zone, in our DFT code (8 atoms): 13 s on 16 vCPUs (AMD EPYC)."]}